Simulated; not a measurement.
{"property": "nucleation of a metal on a surface: a small cluster, flat against heaped", "metal": "Cu", "atoms": 2, "substrate": "Rh(111)", "series": ["Cu clusters on Rh(111), by the number of atoms", "Clusters of 2 atoms on Rh(111), by the metal", "Clusters of 2 Cu atoms, by the substrate"], "slab": "The slab was cut from the bulk crystal, and its lowest 32 atoms are held. Its cell has 64 atoms.", "method": "Plane-wave PAW DFT, with a dipole correction, a 3×3 k-mesh and 0.15 eV of Gaussian smearing, from which the energies are extrapolated to none. PBEsol (cutoff 420 eV) chose the structures. r²SCAN+rVV10 (450 eV) and RPBE (420 eV) relaxed those again wherever they give a value, with no wider search. Each of these has its own lattice constant. In the DFT code each final energy had a search for lower electronic states with collinear spins, which doesn't try every magnetic order. There is no spin–orbit, zero-point or thermal term, and no vibrations were calculated. The free atom is in each method's lowest state, which needn't be the real atom's.", "search": "The learned potentials PET-MAD-S v1.6.0 and PET-OMat-S v1.0.0 (with D3) relaxed 200 random, grown and altered starts, and any that split or came within 4.3 Å of its periodic image was dropped. PBEsol at 420 eV on a 2×2 k-mesh shifted off Γ began to relax 6 of their low structures, and went on with 4, of which 2 had the full settings. A potential also chose some of the relaxations' steps, but every structure here ends on DFT's own forces (at most 0.06 eV/Å, or 0.08 in the other relaxed methods).", "definitions": "A cluster is heaped if an atom sits on top of others, or stands over 1.2 Å above one and clearly further from the slab, so an upright one counts. Any other is called flat, and can be tilted, puckered or even three-dimensional. Either may be a saddle. One under which a bond of the slab has parted counts apart, as reacted. Reactions, alloying and defects weren't searched for. But for their difference, the energies are of the lower of flat and heaped, and a positive binding is a gain.", "known_errors": "This method missed our own marks against measurements. In r²SCAN+rVV10, dimers' binding on metals had a median error of 47% (0.09 eV; always guessing the measured median gives 34%), too strong in 6 of 14, with the right sign in 10 of 11 changes over 0.1 eV. Lone atoms' binding, nearly all on metals, had a median error of 26% (0.53 eV; always guessing the measured median gives 15%), too strong in 21 of 26, with the right sign in 48 of 62 changes over 0.1 eV. Whether the flat cluster of six is the lower gave the observed wetting in 50 of 59 pairs, and wrongly said 'wets' in 9 and 'does not wet' in 0, while guessing that metals alone are wetted gets 50. No nitride, silica or passivated face was among these. A search of twice the effort from another seed, on 25 random pairs of this sort, ended over 0.1 eV lower for 8 of 129 structures and as much higher for 1 (by at most 1.2 eV, or 11% of that one's binding against free atoms). It found 6 forms that the first hadn't, and missed 3. With a denser mesh (and a metal one layer thicker) or a wider sheet, the binding per atom of 12 clusters of four against free atoms moved by at most 0.09 eV (2%). Heaped less flat moved by at most 0.11 eV (10% of its mean size), but for one case whose new search missed the lowest heap, by 2.0 eV.", "doubts": ["Some of these results are doubtful; see the notes after them."], "energies_eV": {"binding per atom, against lone adatoms": {"PBEsol": 0.13, "r²SCAN+rVV10": 0.14, "RPBE": 0.1}, "binding of the last atom, against a lone adatom": {"PBEsol": 0.26, "r²SCAN+rVV10": 0.27, "RPBE": 0.21}, "energy per atom over the bulk metal": {"PBEsol": 0.52, "r²SCAN+rVV10": 0.55, "RPBE": 0.35}, "binding per atom, against free atoms": {"PBEsol": 3.56, "r²SCAN+rVV10": 3.58, "RPBE": 2.69}}, "agreement_on_the_sign": {"binding per atom, against lone adatoms": "all 3 methods agree"}, "forms_not_found": {"heaped": "The potentials' search gave no heaped structure, so DFT tried none."}, "structures_in_PBEsol": {"surface_cell_ang": [[10.69, 0.0], [5.35, 9.26]], "flat": {"shape": "a line", "raised_atoms": 0, "distances_between_neighbours_ang": [2.48], "each_atom's_nearest_in_the_slab_ang": ["Rh 2.45, Rh 2.49, Rh 2.54", "Rh 2.45, Rh 2.49, Rh 2.54"], "heights_over_the_clean_slab's_highest_atom_but_H_ang": [1.95, 1.95], "largest_move_of_a_slab_atom_but_H_ang": 0.05, "bader_charge_e": 0.27, "atoms'_Hirshfeld_moments_muB": [0.0, 0.0], "moment_of_the_cell_muB": 0.0, "work_function_eV": 4.72, "binding_within_the_cluster_lifted_off_and_frozen_eV": 2.17, "binding_of_that_frozen_cluster_to_the_slab_eV": 4.94, "distance_to_its_periodic_image_ang": 8.2, "atoms_from_its_middle_ang": ["Cu -0.62 1.07 0.00", "Cu 0.62 -1.07 0.00"], "nearest_slab_atoms_ang": ["Rh 0.72 0.41 -1.95", "Rh -2.03 0.38 -1.93", "Rh -0.69 -1.95 -1.93", "Rh 2.04 -1.94 -1.92", "Rh -0.66 2.74 -1.92"]}}, "lone_adatom": {"binding_against_the_free_atom_eV": {"PBEsol": 3.43, "r²SCAN+rVV10": 3.45, "RPBE": 2.58}, "in_PBEsol": {"each_atom's_nearest_in_the_slab_ang": ["Rh 2.47, Rh 2.47, Rh 2.47"], "heights_over_the_clean_slab's_highest_atom_but_H_ang": [1.91], "largest_move_of_a_slab_atom_but_H_ang": 0.04, "bader_charge_e": 0.18, "atoms'_Hirshfeld_moments_muB": [0.0], "moment_of_the_cell_muB": 0.0, "work_function_eV": 4.89}}, "free_atom's_unpaired_electrons": {"PBEsol": 1.0, "r²SCAN+rVV10": 1.0, "RPBE": 1.0}, "bulk_metal_cohesive_energy_eV": {"PBEsol": 4.08, "r²SCAN+rVV10": 4.14, "RPBE": 3.04}, "clean_slab_in_PBEsol": {"work_function_eV": 5.29}, "notes_on_the_results": {"doubts": ["The clean slab is magnetic in r²SCAN+rVV10, which may be an artefact, and the energies there include whatever of that magnetism the metal quenches."]}, "run_times": ["search for a cluster's structures on the learned potential PET-MAD-S v1.6.0, 2 runs (65 to 66 atoms): 88 to 185 s each on 8 vCPUs (AMD EPYC, Intel Xeon).", "search for a cluster's structures on the learned potential PET-OMat-S v1.0.0, 2 runs (65 to 66 atoms): 48 to 127 s each on 8 vCPUs (AMD EPYC, Intel Xeon).", "PBEsol points of a first look at a cluster (first steps chosen on PET-MAD-S v1.6.0, corrected to them), in the DFT code, 5 runs (65 to 66 atoms): 49 to 81 s each on 8 vCPUs (AMD EPYC, Intel Xeon).", "PBEsol points of a first look at a cluster (first steps chosen on PET-OMat-S v1.0.0, corrected to them), in the DFT code, 5 runs (65 to 66 atoms): 43 to 101 s each on 8 vCPUs (AMD EPYC, Intel Xeon).", "PBEsol points that relax a cluster, with the search for lower states (first steps chosen on PET-MAD-S v1.6.0, corrected to them), in the DFT code, 3 runs (65 to 66 atoms): 324 to 823 s each on 16 vCPUs (Intel Xeon).", "r²SCAN+rVV10 points that relax a cluster, with the search for lower states (first steps chosen on PET-MAD-S v1.6.0, corrected to them), in the DFT code, 2 runs (65 to 66 atoms): 382 to 451 s each on 16 vCPUs (Intel Xeon).", "RPBE points that relax a cluster, with the search for lower states (first steps chosen on PET-MAD-S v1.6.0, corrected to them), in the DFT code, 2 runs (65 to 66 atoms): 385 to 571 s each on 16 vCPUs (Intel Xeon).", "PBEsol single points of a cluster lifted off its slab, with the search for lower states, in the DFT code (2 atoms): 7 s on 8 vCPUs (AMD EPYC).", "r²SCAN+rVV10 relaxation of a bulk metal in the DFT code, 2 runs (1 atoms): 8 to 9 s each on 8 vCPUs (AMD EPYC).", "r²SCAN+rVV10 relaxation of a clean slab (64 atoms): 2,355 s on 16 vCPUs (Intel Xeon).", "PBEsol relaxation of a bulk metal in the DFT code, 2 runs (1 atoms): 7 to 8 s each on 8 vCPUs (AMD EPYC).", "PBEsol relaxation of a clean slab, 2 runs (64 atoms): 54 to 600 s each on 16 vCPUs (AMD EPYC, Intel Xeon).", "test of whether clusters break a slab's bonds, on the learned potential PET-MAD-S v1.6.0 (68 atoms): 50 s on 4 vCPUs (AMD EPYC).", "test of whether clusters break a slab's bonds, on the learned potential PET-OMat-S v1.0.0 (68 atoms): 27 s on 4 vCPUs (AMD EPYC).", "PBEsol points that relax a cluster, with the search for lower states (first steps chosen on PET-OMat-S v1.0.0, corrected to them), in the DFT code (65 atoms): 375 s on 16 vCPUs (AMD EPYC).", "RPBE relaxation of a bulk metal in the DFT code, 2 runs (1 atoms): 6 to 8 s each on 8 vCPUs (AMD EPYC).", "RPBE relaxation of a clean slab, 2 runs (64 atoms): 99 to 563 s each on 16 vCPUs (Intel Xeon).", "PBEsol single point of a clean slab, with the search for lower states, in the DFT code (64 atoms): 215 s on 16 vCPUs (AMD EPYC).", "PBEsol states of a free atom in the DFT code (1 atoms): 11 s on 8 vCPUs (AMD EPYC).", "r²SCAN+rVV10 single point of a clean slab, with the search for lower states, in the DFT code (64 atoms): 660 s on 16 vCPUs (Intel Xeon).", "r²SCAN+rVV10 states of a free atom in the DFT code (1 atoms): 31 s on 8 vCPUs (AMD EPYC).", "RPBE single point of a clean slab, with the search for lower states, in the DFT code (64 atoms): 934 s on 16 vCPUs (Intel Xeon).", "RPBE states of a free atom in the DFT code (1 atoms): 11 s on 8 vCPUs (AMD EPYC)."]}